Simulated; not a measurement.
{"formula": "Cu5Ge2S7", "space_group": "Cc", "property": "Bader charges", "method": {"name": "r²SCAN, with Bader's analysis of the density", "program": "our DFT code", "known_error": "In our tests on over 100 crystals, our DFT code's and VASP's mean charges of an element differed by 0.01 e in the median, and by about 0.3 e at most, in perchlorates, where our DFT code's match a calculation with all the electrons."}, "notes": ["A Bader charge is not an oxidation state: in a salt it's usually smaller, and in an alloy it also counts how the atoms share the space.", "Our own script averages the atoms' charges, and gives any maximum of the density on a bond between two like atoms of a non-metal or metalloid to those atoms.", "Electrons between the atoms, as in an electride, count as an atom's unless the density has a maximum there."], "caution": "The crystal's structure or ground state is in some doubt; see the notes after the results.", "values": {"mean_charges_e": {"Cu": 0.58, "Ge": 1.33, "S": -0.79}, "mean_basin_volumes_Å3": {"Cu": 13.4, "Ge": 13.4, "S": 22.8}}, "structure": {"cell": {"a": 16.496, "b": 6.392, "c": 9.621, "beta": 92.29}, "sites": [["Cu", "4a", 0, 0.155, 0], ["Cu", "4a", 0.0691, 0.3287, 0.3548], ["Cu", "4a", 0.2142, 0.3372, 0.0746], ["Cu", "4a", 0.2851, 0.1746, 0.4354], ["Cu", "4a", 0.4289, 0.1696, 0.1458], ["Ge", "4a", 0.1392, 0.169, 0.7092], ["Ge", "4a", 0.3579, 0.3385, 0.7781], ["S", "4a", 0.035, 0.3329, 0.8039], ["S", "4a", 0.1061, 0.1622, 0.1582], ["S", "4a", 0.1738, 0.3338, 0.5163], ["S", "4a", 0.2486, 0.1654, 0.8735], ["S", "4a", 0.3191, 0.3325, 0.2332], ["S", "4a", 0.3926, 0.1643, 0.588], ["S", "4a", 0.4585, 0.326, 0.9419]], "relaxed_in": "r²SCAN", "starting_structure": "a guess, made by putting other elements into another crystal's structure, and relaxing or resizing it with learned potentials"}, "ground_state": {"method": "r²SCAN", "program": "our DFT code", "energy_above_hull_meV_per_atom": 9, "magnetic_order": "none"}, "notes_on_the_results": {"notes": ["The remaining notes are on the crystal's structure and ground state.", "The crystal lies 9 meV per atom above another structure of this formula, one built by analogy with a form of Cu₅Sn₂S₇, in space group C2.", "The ground state's Fermi level lies about 0.3 eV below a gap of about 0.9 eV, with 2 holes between them for every 28 atoms."]}, "run_times": {"this_property": ["Our DFT code, r²SCAN single point with Bader charges (28 atoms, 200 k-points): 88 s on 16 vCPUs (AMD EPYC)."]}}